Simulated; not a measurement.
{"material": "P-31m CaSb₂O₆(10-11) on P-3m1 SnSe₂(0001)", "family": "junctions of semiconductors and insulators", "design": {"substrate": "SnSe2", "film": "CaSb2O6", "fit": 1}, "method": "One abrupt interface between two stoichiometric slabs in vacuum, at 0 K, with the film strained to the substrate. Indices are on the axes of each space group's standard setting. Each crystal was relaxed beforehand in r²SCAN+rVV10 in VASP. The learned potential PET-MAD ranked its faces and endings, and with D3 chose the arrangement, and but for magnetic metals and some other magnets set the film's thinning and inner displacements and each slab's far face, which DFT holds as they are. r²SCAN+rVV10 in our DFT code (PAW, 480 eV, dipole correction) relaxed up to 6 Å on each side of the interface, and the same atoms of each slab alone, for up to three pairs of endings. The values are those of the pair with the highest work of separation less the cost of its two cuts, which is the potential's less what the bare slabs gain in DFT. Band edges are those of the unstrained bulk crystals in HSE06, plus any spin–orbit shift from r²SCAN in VASP, lined up by the atoms' potentials in each slab's middle, and followed to the interface along any field there.", "check_against_measurements": {"summary": "The valence offsets were compared with published measurements on 103 pairs, whatever face was measured, and the conduction offsets on 40, many of them derived from measured gaps. They were 0.91 and 0.93 eV off (root mean square). Half of the valence offsets were within 0.38 eV, but 19 missed by over 1 eV, and the worst by 3.9 eV. Sorted afterwards, those with a face that is said to be made neutral by a partly filled plane, or with a warning of a field, did no better than predicting no change, and those with a gap of over 6 eV were about 1.2 eV off. The work and the dipole are unchecked. About a fifth of the library was added after this comparison: most of its magnets, ordered alloys and semimetals, every crystal of over 24 atoms, and those with Pr, Nd or a noble gas.", "properties": {"valence offset": {"bar": "missed, with a mean error in a change of 0.92 eV, against a bar of 0.35 and 1.76 for predicting no change", "least_change_taken_as_resolved": "0.95 eV"}, "conduction offset": {"bar": "missed, with a mean error in a change of 0.70 eV, against a bar of 0.35 and 1.42 for predicting no change", "least_change_taken_as_resolved": "0.95 eV"}}}, "warnings": ["Nothing tests how far the two crystals would react in time, or whether this interface could be grown. Other faces, endings or oxygen contents can give very different values."], "substrate": {"formula": "SnSe2", "space_group": "P-3m1", "lattice_lengths_A": [3.835, 3.835, 6.22], "face": "(0001)", "cells_in_the_ending": 1, "outer_planes_before_relaxing": "Se, Sn at 1.6 Å", "on_the_relaxed_bare_face": "each element's outermost atom lies at a depth of 0.0 Å for Se and 1.6 Å for Sn", "hse06_gap_eV": 1.27, "r2scan_rvv10_gap_without_spin_orbit_coupling_eV": 0.89, "spin_orbit_coupling_included": true, "bare_ionisation_energy_eV": 6.45, "bare_electron_affinity_eV": 5.19}, "film": {"formula": "CaSb2O6", "space_group": "P-31m", "lattice_lengths_A": [5.253, 5.253, 4.989], "face": "(10-11)", "cells_in_the_ending": 1, "outer_planes_before_relaxing": "O₂, SbO at 0.8 Å, CaO at 1.3 Å, Sb at 1.7 Å", "on_the_relaxed_bare_face": "each element's outermost atom lies at a depth of 0.0 Å for O, 0.7 Å for Sb and 1.1 Å for Ca", "note": "The lattice lengths are the unstrained crystal's, and the bare levels the strained film's.", "hse06_gap_eV": 4.8, "r2scan_rvv10_gap_without_spin_orbit_coupling_eV": 3.64, "spin_orbit_coupling_included": true, "bare_ionisation_energy_eV": 8.98, "bare_electron_affinity_eV": 4.18}, "fit": "3 cells of CaSb₂O₆(10-11) on 8 of SnSe₂(0001), with [01-1-1] along [5-4-10], in 101.9 Å² and 258 atoms; the film is strained by −1.6% and −2.7% in the plane and +2.3% along its normal", "values": {"valence_offset_eV": -1.92, "conduction_offset_eV": 1.61, "work_of_separation_J_per_m2": 0.34, "shortest_distance_across_A": 2.88, "interface_dipole_eV": 0.6, "alignment": "straddling (type I), with the lower conduction edge in SnSe₂ and the higher valence edge in SnSe₂"}, "standard_errors": {}, "definitions": {"valence_offset_eV": "The film's valence edge less the substrate's.", "conduction_offset_eV": "The film's conduction edge less the substrate's.", "work_of_separation_J_per_m2": "The energy to part the interface into two relaxed slabs, with the film still strained.", "shortest_distance_across_A": "The shortest distance between an atom of the substrate and one of the film.", "interface_dipole_eV": "How far joining raises the film's levels against the substrate's, from where a common vacuum level puts them."}, "search": ["the learned potential PET-MAD, with D3's dispersion, relaxed 32 placings, and has a work of separation of 0.34 J/m² for this one", "SnSe₂ ends, before relaxing and in one cell of its face, in Se, Sn at 1.6 Å", "CaSb₂O₆ ends, before relaxing and in one cell of its face, in O₂, SbO at 0.8 Å, CaO at 1.3 Å, Sb at 1.7 Å"], "other_endings": [], "bonding": "shortest distance across 2.88 Å (O–Se, the film's atom first); contacts within 1.17 times their covalent radii and 0.7 Å of both atoms' shortest: Sb–Se 1.0 per nm² at 2.98 Å", "structure": {"cell_A": [[-1.917, 9.962, 0.0], [-9.586, -3.321, 0.0], [0.0, 0.0, 57.6]], "symbols": "Se Sn Se Se Sn Se Se Sn Se Se Sn Se Se Sn Se Se Sn Se Se Sn Se Se Sn Se Se Sn Se Se Sn Se Se Sn Se Se Sn Se Se Sn Se Se Sn Se Se Sn Se Se Sn Se Se Sn Se Se Sn Se Se Sn Se Se Sn Se Se Sn Se Se Sn Se Se Sn Se Se Sn Se Se Sn Se Se Sn Se Se Sn Se Se Sn Se Se Sn Se Se Sn Se Se Sn Se Se Sn Se O O Sb O Ca O Sb O O O O Sb O Ca O Sb O O O O Sb O Ca O Sb O O O O Sb O Ca O Sb O O O O Sb O Ca O Sb O O O O Sb O Ca O Sb O O O O Sb O Ca O Sb O O O O Sb O Ca O Sb O O O O Sb O Ca O Sb O O O O Sb O Ca O Sb O O O O Sb O Ca O Sb O O O O Sb O Ca O Sb O O O O Sb O Ca O Sb O O O O Sb O Ca O Sb O O O O Sb O Ca O Sb O O O O Sb O Ca O Sb O O O O Sb O Ca O Sb O O O O Sb O Ca O Sb O O", "substrate_atoms": 96, "positions_from_the_learned_potential_A": [[-5.74, 1.11, 7.04], [-7.66, 0.0, 8.61], [-7.66, 2.22, 10.18], [-5.75, 1.11, 13.22], [-7.67, -0.0, 14.79], [-7.67, 2.21, 16.37], [-5.75, 1.11, 19.44], [-7.67, -0.0, 21.01], [-7.67, 2.21, 22.59], [-5.83, 1.09, 25.53], [-7.68, 0.01, 27.25], [-7.61, 2.22, 28.81], [-7.66, 4.43, 7.04], [-9.58, 3.32, 8.61], [-9.58, 5.54, 10.18], [-7.67, 4.43, 13.22], [-9.59, 3.32, 14.79], [-9.59, 5.53, 16.37], [-7.67, 4.43, 19.44], [-9.59, 3.32, 21.01], [-9.59, 5.53, 22.59], [-7.75, 4.42, 25.66], [-9.6, 3.29, 27.35], [-9.55, 5.55, 28.86], [-1.91, 1.11, 7.04], [-3.83, 0.0, 8.61], [-3.83, 2.22, 10.18], [-1.92, 1.11, 13.22], [-3.83, -0.0, 14.79], [-3.83, 2.21, 16.37], [-1.92, 1.11, 19.44], [-3.83, -0.0, 21.01], [-3.83, 2.21, 22.59], [-1.84, 1.13, 25.57], [-3.82, 0.02, 27.0], [-3.92, 2.2, 28.6], [-3.83, 4.43, 7.04], [-5.74, 3.32, 8.61], [-5.75, 5.54, 10.18], [-3.83, 4.43, 13.22], [-5.75, 3.32, 14.79], [-5.75, 5.53, 16.37], [-3.83, 4.43, 19.44], [-5.75, 3.32, 21.01], [-5.75, 5.53, 22.59], [-3.85, 4.46, 25.54], [-5.77, 3.32, 27.09], [-5.77, 5.53, 28.74], [-5.74, 7.75, 7.04], [-7.66, 6.64, 8.61], [-5.75, -1.1, 10.18], [-5.75, 7.75, 13.22], [-7.67, 6.64, 14.79], [-5.75, -1.11, 16.37], [-5.75, 7.75, 19.44], [-7.67, 6.64, 21.01], [-5.75, -1.11, 22.59], [-5.75, 7.71, 25.54], [-7.6, 6.64, 27.2], [-5.66, -1.02, 28.68], [-7.66, -2.21, 7.04], [-9.58, -3.32, 8.61], [-9.58, -1.1, 10.18], [-7.67, -2.21, 13.22], [0.0, 0.0, 14.79], [-9.59, -1.11, 16.37], [-7.67, -2.21, 19.44], [0.0, 0.0, 21.01], [-9.59, -1.11, 22.59], [-7.67, -2.25, 25.74], [-0.04, 0.0, 27.29], [-9.62, -1.1, 28.8], [-9.58, 1.11, 7.04], [-1.91, 3.32, 8.61], [-1.91, 5.54, 10.18], [-9.59, 1.11, 13.22], [-1.92, 3.32, 14.79], [-1.92, 5.53, 16.37], [-9.59, 1.11, 19.44], [-1.92, 3.32, 21.01], [-1.92, 5.53, 22.59], [-9.58, 1.13, 25.7], [-1.97, 3.33, 27.15], [-2.02, 5.48, 28.79], [-1.91, 7.75, 7.04], [-3.83, 6.64, 8.61], [-3.83, 8.86, 10.18], [-1.92, 7.75, 13.22], [-3.83, 6.64, 14.79], [-3.83, 8.86, 16.37], [-1.92, 7.75, 19.44], [-3.83, 6.64, 21.01], [-3.83, 8.86, 22.59], [-1.87, 7.75, 25.73], [-3.86, 6.64, 27.18], [-3.94, 8.88, 28.72], [-9.96, 0.54, 50.56], [-5.46, 2.78, 50.47], [-9.73, -1.29, 49.86], [-2.17, 2.07, 49.8], [-3.69, 3.85, 49.42], [-7.56, 1.33, 49.17], [-9.54, 1.47, 48.88], [-1.87, 5.13, 48.45], [-9.53, -0.39, 48.12], [-4.2, 3.28, 47.19], [-9.34, 2.21, 47.03], [-1.67, 5.82, 46.59], [-3.63, 5.89, 46.28], [-0.54, 2.2, 45.95], [-1.88, 4.07, 45.7], [-3.85, 4.13, 45.41], [-8.32, 0.02, 45.0], [-1.31, 6.68, 44.81], [-8.11, 2.59, 43.74], [-3.65, 4.82, 43.56], [-8.13, 0.71, 43.14], [-10.09, 0.76, 42.85], [-1.86, 5.94, 42.56], [-5.77, 3.38, 42.27], [-0.71, 2.32, 41.97], [-2.62, 2.63, 41.56], [-7.75, 1.55, 41.37], [-2.41, 5.2, 40.3], [-10.1, -0.31, 40.12], [-2.43, 3.32, 39.7], [-4.39, 3.37, 39.41], [-8.3, 0.81, 39.12], [-9.66, 2.67, 38.83], [-2.04, 6.04, 38.53], [-3.96, 6.35, 38.12], [-2.06, 4.16, 37.93], [-8.86, 0.07, 36.86], [-1.84, 6.73, 36.68], [-3.76, 7.04, 36.26], [-8.28, 2.68, 35.99], [-2.59, 3.45, 35.72], [-3.98, 5.29, 35.39], [-8.5, 0.93, 35.09], [-10.41, 1.27, 34.66], [-5.97, 3.47, 34.49], [-3.19, 2.71, 33.55], [-8.28, 1.67, 33.25], [-10.2, 2.03, 32.81], [-2.6, 5.43, 32.53], [-6.47, 2.9, 32.23], [-0.92, 3.62, 31.9], [-2.93, 3.62, 31.83], [-4.66, 3.95, 31.19], [-9.76, 2.89, 31.1], [-7.41, 4.97, 50.56], [-2.9, 7.2, 50.47], [-7.18, 3.14, 49.86], [-9.2, 3.17, 49.8], [-10.72, 4.95, 49.42], [-5.0, 5.75, 49.17], [-6.99, 5.89, 48.88], [-8.9, 6.24, 48.45], [-6.98, 4.04, 48.12], [-1.65, 7.71, 47.19], [-6.78, 6.64, 47.03], [-8.7, 6.93, 46.59], [-8.75, -2.97, 46.28], [-7.57, 3.31, 45.95], [-8.91, 5.18, 45.7], [-10.88, 5.24, 45.41], [-5.76, 4.45, 45.0], [-6.42, -2.17, 44.81], [-5.55, 7.01, 43.74], [-10.68, 5.93, 43.56], [-5.57, 5.13, 43.14], [-7.53, 5.18, 42.85], [-8.89, 7.05, 42.56], [-3.22, 7.8, 42.27], [-7.74, 3.43, 41.97], [-9.65, 3.74, 41.56], [-5.2, 5.97, 41.37], [-9.44, 6.31, 40.3], [-7.54, 4.11, 40.12], [-9.46, 4.43, 39.7], [-1.84, 7.8, 39.41], [-5.75, 5.23, 39.12], [-7.11, 7.1, 38.83], [-9.07, 7.15, 38.53], [-9.07, -2.5, 38.12], [-9.09, 5.27, 37.93], [-6.3, 4.49, 36.86], [-6.96, -2.13, 36.68], [-8.87, -1.81, 36.26], [-5.73, 7.1, 35.98], [-9.64, 4.55, 35.69], [-11.01, 6.4, 35.39], [-5.94, 5.35, 35.09], [-7.86, 5.67, 34.66], [-3.41, 7.9, 34.49], [-10.21, 3.89, 33.48], [-5.74, 6.05, 33.24], [-7.66, 6.4, 32.81], [-9.64, 6.54, 32.47], [-3.91, 7.33, 32.27], [-7.96, 4.69, 31.88], [-9.99, 4.76, 31.69], [-2.19, 8.36, 31.2], [-7.23, 7.29, 31.12], [-2.93, -0.57, 50.56], [-8.02, -1.65, 50.47], [-4.62, 7.57, 49.86], [-6.65, 7.6, 49.8], [-6.25, -0.58, 49.42], [-0.53, 0.22, 49.17], [-2.51, 0.36, 48.88], [-4.43, 0.7, 48.45], [-4.42, 8.47, 48.12], [-6.76, -1.15, 47.19], [-2.31, 1.1, 47.03], [-4.22, 1.39, 46.59], [-6.19, 1.46, 46.28], [-5.02, 7.73, 45.95], [-4.44, -0.35, 45.7], [-6.4, -0.3, 45.41], [-3.21, 8.87, 45.0], [-3.87, 2.25, 44.81], [-1.08, 1.48, 43.74], [-6.21, 0.39, 43.56], [-3.01, 9.56, 43.14], [-3.06, -0.35, 42.85], [-4.42, 1.51, 42.56], [-8.33, -1.05, 42.27], [-5.18, 7.85, 41.97], [-5.18, -1.79, 41.56], [-0.72, 0.44, 41.37], [-4.97, 0.77, 40.3], [-4.99, 8.54, 40.12], [-4.98, -1.11, 39.7], [-6.95, -1.06, 39.41], [-1.27, -0.3, 39.12], [-2.63, 1.56, 38.83], [-4.6, 1.61, 38.53], [-6.51, 1.93, 38.12], [-4.61, -0.27, 37.93], [-3.74, 8.92, 36.86], [-4.4, 2.3, 36.68], [-6.32, 2.62, 36.26], [-1.26, 1.57, 35.98], [-5.16, -0.99, 35.71], [-6.53, 0.86, 35.39], [-1.47, -0.18, 35.09], [-3.39, 0.12, 34.65], [-8.53, -0.95, 34.49], [-5.74, -1.7, 33.53], [-1.27, 0.49, 33.24], [-3.18, 0.85, 32.8], [-5.15, 1.0, 32.45], [-9.07, -1.54, 32.24], [-3.51, -0.86, 31.87], [-5.55, -0.82, 31.76], [-7.31, -0.45, 31.27], [-2.64, 1.77, 31.16]], "relaxed_positions_A": [[-5.74, 1.11, 7.04], [-7.66, 0.0, 8.61], [-7.66, 2.22, 10.18], [-5.75, 1.11, 13.22], [-7.67, 0.0, 14.79], [-7.67, 2.21, 16.37], [-5.75, 1.11, 19.44], [-7.67, 0.0, 21.01], [-7.67, 2.21, 22.59], [-5.84, 1.1, 25.54], [-7.68, 0.02, 27.25], [-7.61, 2.22, 28.83], [-7.66, 4.43, 7.04], [-9.58, 3.32, 8.61], [-9.58, 5.54, 10.18], [-7.67, 4.43, 13.22], [-9.59, 3.32, 14.79], [-9.59, 5.53, 16.37], [-7.67, 4.43, 19.44], [-9.59, 3.32, 21.01], [-9.59, 5.53, 22.59], [-7.75, 4.43, 25.68], [-9.59, 3.3, 27.36], [-9.56, 5.56, 28.88], [-1.91, 1.11, 7.04], [-3.83, 0.0, 8.61], [-3.83, 2.22, 10.18], [-1.92, 1.11, 13.22], [-3.83, 0.0, 14.79], [-3.83, 2.21, 16.37], [-1.92, 1.11, 19.44], [-3.83, 0.0, 21.01], [-3.83, 2.21, 22.59], [-1.84, 1.12, 25.56], [-3.82, 0.02, 27.01], [-3.9, 2.18, 28.63], [-3.83, 4.43, 7.04], [-5.74, 3.32, 8.61], [-5.75, 5.54, 10.18], [-3.83, 4.43, 13.22], [-5.75, 3.32, 14.79], [-5.75, 5.53, 16.37], [-3.83, 4.43, 19.44], [-5.75, 3.32, 21.01], [-5.75, 5.53, 22.59], [-3.85, 4.45, 25.55], [-5.76, 3.32, 27.12], [-5.75, 5.52, 28.77], [-5.74, 7.75, 7.04], [-7.66, 6.64, 8.61], [-5.75, -1.1, 10.18], [-5.75, 7.75, 13.22], [-7.67, 6.64, 14.79], [-5.75, -1.11, 16.37], [-5.75, 7.75, 19.44], [-7.67, 6.64, 21.01], [-5.75, -1.11, 22.59], [-5.76, 7.71, 25.54], [-7.6, 6.64, 27.23], [-5.65, -1.02, 28.69], [-7.66, -2.21, 7.04], [-9.58, -3.32, 8.61], [-9.58, -1.1, 10.18], [-7.67, -2.21, 13.22], [0.0, 0.0, 14.79], [-9.59, -1.11, 16.37], [-7.67, -2.21, 19.44], [0.0, 0.0, 21.01], [-9.59, -1.11, 22.59], [-7.66, -2.25, 25.74], [-0.04, 0.01, 27.29], [-9.62, -1.09, 28.81], [-9.58, 1.11, 7.04], [-1.91, 3.32, 8.61], [-1.91, 5.54, 10.18], [-9.59, 1.11, 13.22], [-1.92, 3.32, 14.79], [-1.92, 5.53, 16.37], [-9.59, 1.11, 19.44], [-1.92, 3.32, 21.01], [-1.92, 5.53, 22.59], [-9.58, 1.14, 25.7], [-1.96, 3.33, 27.15], [-2.02, 5.48, 28.81], [-1.91, 7.75, 7.04], [-3.83, 6.64, 8.61], [-3.83, 8.86, 10.18], [-1.92, 7.75, 13.22], [-3.83, 6.64, 14.79], [-3.83, 8.86, 16.37], [-1.92, 7.75, 19.44], [-3.83, 6.64, 21.01], [-3.83, 8.86, 22.59], [-1.86, 7.75, 25.73], [-3.86, 6.64, 27.18], [-3.94, 8.88, 28.73], [-9.97, 0.54, 50.56], [-5.47, 2.78, 50.47], [-9.74, -1.29, 49.86], [-2.18, 2.07, 49.8], [-3.7, 3.85, 49.42], [-7.57, 1.33, 49.17], [-9.55, 1.47, 48.88], [-1.88, 5.13, 48.44], [-9.54, -0.39, 48.12], [-4.21, 3.28, 47.19], [-9.35, 2.21, 47.03], [-1.68, 5.82, 46.59], [-3.64, 5.89, 46.28], [-0.55, 2.2, 45.95], [-1.89, 4.08, 45.7], [-3.86, 4.13, 45.41], [-8.33, 0.02, 45.0], [-1.32, 6.68, 44.81], [-8.12, 2.59, 43.74], [-3.66, 4.82, 43.55], [-8.13, 0.71, 43.14], [-10.1, 0.76, 42.85], [-1.87, 5.94, 42.56], [-5.78, 3.38, 42.27], [-0.72, 2.32, 41.97], [-2.63, 2.64, 41.56], [-7.76, 1.55, 41.37], [-2.42, 5.2, 40.3], [-10.11, -0.31, 40.12], [-2.44, 3.32, 39.7], [-4.4, 3.37, 39.41], [-8.31, 0.81, 39.12], [-9.67, 2.67, 38.83], [-2.05, 6.04, 38.53], [-3.97, 6.36, 38.12], [-2.07, 4.16, 37.93], [-8.87, 0.07, 36.86], [-1.85, 6.73, 36.68], [-3.77, 7.05, 36.26], [-8.29, 2.68, 35.99], [-2.59, 3.45, 35.73], [-3.98, 5.29, 35.4], [-8.5, 0.93, 35.09], [-10.41, 1.26, 34.66], [-5.97, 3.48, 34.49], [-3.19, 2.7, 33.57], [-8.29, 1.66, 33.25], [-10.19, 2.02, 32.82], [-2.59, 5.43, 32.55], [-6.47, 2.9, 32.25], [-0.92, 3.62, 31.9], [-2.93, 3.62, 31.86], [-4.64, 3.94, 31.22], [-9.76, 2.89, 31.11], [-7.42, 4.97, 50.56], [-2.91, 7.21, 50.47], [-7.19, 3.14, 49.86], [-9.21, 3.18, 49.8], [-10.73, 4.95, 49.42], [-5.01, 5.76, 49.17], [-7.0, 5.89, 48.88], [-8.91, 6.24, 48.44], [-6.99, 4.04, 48.12], [-1.66, 7.71, 47.19], [-6.79, 6.64, 47.03], [-8.71, 6.93, 46.59], [-8.76, -2.96, 46.28], [-7.58, 3.31, 45.95], [-8.92, 5.18, 45.7], [-10.89, 5.24, 45.41], [-5.77, 4.45, 45.0], [-6.43, -2.17, 44.81], [-5.56, 7.02, 43.74], [-10.69, 5.93, 43.55], [-5.58, 5.14, 43.14], [-7.54, 5.19, 42.85], [-8.9, 7.05, 42.56], [-3.23, 7.81, 42.27], [-7.75, 3.43, 41.97], [-9.66, 3.74, 41.56], [-5.21, 5.98, 41.37], [-9.45, 6.31, 40.3], [-7.55, 4.12, 40.12], [-9.47, 4.43, 39.7], [-1.84, 7.8, 39.41], [-5.76, 5.24, 39.12], [-7.12, 7.1, 38.83], [-9.08, 7.15, 38.53], [-9.08, -2.5, 38.12], [-9.1, 5.27, 37.93], [-6.31, 4.5, 36.86], [-6.97, -2.13, 36.68], [-8.88, -1.8, 36.26], [-5.73, 7.1, 35.98], [-9.64, 4.55, 35.7], [-11.01, 6.4, 35.4], [-5.94, 5.36, 35.09], [-7.86, 5.67, 34.67], [-3.41, 7.9, 34.5], [-10.2, 3.88, 33.5], [-5.74, 6.04, 33.24], [-7.66, 6.39, 32.82], [-9.64, 6.53, 32.49], [-3.92, 7.32, 32.28], [-7.96, 4.69, 31.89], [-9.99, 4.75, 31.72], [-2.18, 8.36, 31.23], [-7.23, 7.29, 31.14], [-2.94, -0.57, 50.56], [-8.02, -1.65, 50.47], [-4.63, 7.57, 49.86], [-6.66, 7.6, 49.8], [-6.26, -0.58, 49.42], [-0.54, 0.22, 49.17], [-2.52, 0.36, 48.88], [-4.44, 0.7, 48.44], [-4.43, 8.47, 48.12], [-6.77, -1.15, 47.19], [-2.32, 1.1, 47.03], [-4.23, 1.4, 46.59], [-6.2, 1.46, 46.28], [-5.02, 7.74, 45.95], [-4.45, -0.35, 45.7], [-6.41, -0.29, 45.41], [-3.22, 8.88, 45.0], [-3.88, 2.25, 44.81], [-1.09, 1.48, 43.74], [-6.22, 0.39, 43.55], [-3.02, 9.56, 43.14], [-3.07, -0.35, 42.85], [-4.43, 1.52, 42.56], [-8.34, -1.05, 42.27], [-5.19, 7.86, 41.97], [-5.19, -1.79, 41.56], [-0.73, 0.44, 41.37], [-4.98, 0.77, 40.3], [-5.0, 8.54, 40.12], [-4.99, -1.1, 39.7], [-6.96, -1.06, 39.41], [-1.28, -0.3, 39.12], [-2.64, 1.56, 38.83], [-4.61, 1.61, 38.53], [-6.52, 1.93, 38.12], [-4.62, -0.26, 37.93], [-3.75, 8.92, 36.86], [-4.41, 2.3, 36.68], [-6.32, 2.62, 36.26], [-1.26, 1.57, 35.98], [-5.16, -0.99, 35.72], [-6.54, 0.87, 35.39], [-1.47, -0.18, 35.1], [-3.39, 0.11, 34.66], [-8.53, -0.95, 34.49], [-5.74, -1.7, 33.54], [-1.27, 0.49, 33.25], [-3.18, 0.84, 32.81], [-5.15, 1.0, 32.46], [-9.07, -1.55, 32.25], [-3.51, -0.86, 31.87], [-5.54, -0.82, 31.78], [-7.3, -0.46, 31.28], [-2.64, 1.78, 31.18]], "largest_force_eV_per_A": 0.052}, "run_times": ["structure search with the learned potential PET-MAD and D3 (258 atoms): 900 s on 16 vCPUs (AMD EPYC).", "r²SCAN+rVV10 potentials and edges of a bulk crystal in our DFT code, 2 runs (3 to 9 atoms): 4 to 5 s each on 16 vCPUs (AMD EPYC, Intel Xeon).", "HSE06 band edges of a bulk crystal in our DFT code, 2 runs (3 to 9 atoms): 6 to 10 s each on 16 vCPUs (AMD EPYC).", "r²SCAN+rVV10 relaxation of a slab in our DFT code, 3 runs (96 to 258 atoms): 48 to 1,015 s each on 16 vCPUs (AMD EPYC).", "r²SCAN+rVV10 single point of a slab in our DFT code, 3 runs (96 to 258 atoms): 40 to 340 s each on 16 vCPUs (AMD EPYC)."]}